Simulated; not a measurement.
{"formula": "CePo2", "space_group": "P4/nmm", "property": "magnetic ground state among collinear orders", "method": {"name": "r²SCAN+rVV10", "program": "dft", "known_error": "On compounds of Ce, Yb and the actinides in our tests, it told rightly whether a magnet has a net moment or is an antiferromagnet in 29 of 41, and gave moments to 30 of 43 that have no magnetic order."}, "notes": ["The moments are spins alone, and a site's is that within a sphere whose radius is about 0.4 of its atom's shortest bond.", "The values with spin–orbit coupling rest on a further run, with no atom moved and the spins started along c. All the others leave it out. A small change in Ce's spin doesn't show that the coupling matters little.", "One compound that might be among its lowest competing phases, Ce₁₀Po₁₉ (structure by analogy, space group P4_2/n, with 58 atoms in its primitive cell), went uncalculated, so the energy above the hull may be too low.", "Nearly all the compounds of Po from which the hull is built are copies of like elements' compounds, so a missing competing phase is likelier than usual.", "r²SCAN leaves the 4f electron of trivalent Ce at the Fermi level, which can make an insulator a metal. A partly filled 4f shell has several states in r²SCAN, and a calculation can end in one that is up to 0.1 eV per atom above the lowest.", "r²SCAN+rVV10 can give a metal moments that are too large, or that the real one lacks, and can choose the wrong order.", "The moment on Ce is the spin alone, without the orbital moment, which opposes the spin and is usually larger."], "caution": "Some of these results are doubtful; see the notes after them.", "values": {"magnetic_order": "antiferromagnetic", "kind_of_order_is_decided_in_this_method": false, "net_moment_μB_per_formula_unit": 0.0, "site_moments_μB": {"Ce": [1.06, -1.06]}, "with_spin_orbit": {"sizes_of_spin_moments_μB": {"Ce": 1.08}}, "without_it_on_the_same_k_points": {"sizes_of_spin_moments_μB": {"Ce": 1.06}}, "list_of_orders_from_another_structure_or_filling": [{"order": "spins opposed in all of the Ce–Ce pairs at 4.64 Å, half at 5.37 Å and half at 6.15 Å", "energy_meV_per_magnetic_atom": -179}, {"order": "spins opposed in half of the Ce–Ce pairs at 4.64 Å, half at 5.37 Å and half at 6.15 Å", "energy_meV_per_magnetic_atom": -77}, {"order": "parallel spins", "energy_meV_per_magnetic_atom": 0}, {"order": "spins opposed in none of the Ce–Ce pairs at 4.64 Å, none at 5.37 Å and all at 6.15 Å", "energy_meV_per_magnetic_atom": 2.5}, {"order": "the ground state's order (spins opposed in none of the Ce–Ce pairs at 4.64 Å, all at 5.37 Å and all at 6.15 Å)", "energy_meV_per_magnetic_atom": 5.5}]}, "structure": {"origin_choice": 2, "cell": {"a": 4.654, "c": 9.399}, "sites": [["Ce", "2c", 0.25, 0.25, 0.2741], ["Po", "2a", 0.75, 0.25, 0], ["Po", "2c", 0.25, 0.25, 0.6328]], "relaxed_in": "r²SCAN+rVV10", "starting_structure": "a guess, made by putting other elements into another crystal's structure, with its cell estimated from like compounds, by learned potentials and a fit to DFT's volumes"}, "ground_state": {"method": "r²SCAN+rVV10", "program": "dft", "energy_above_hull_meV_per_atom": 0}, "notes_on_the_results": {"notes": ["By their coarse meshes of k-points, the list's energies can be several meV off.", "One structure of this formula that might lie lower, CePo₂ (structure by analogy, space group P4bm, with 24 atoms in its primitive cell), went uncalculated, so the energy above the hull may be too low.", "The magnetic order is undecided, since the lowest states are too close to rank with confidence. One of them has a net moment of 1.0 μB per formula unit, and the values are for another. Spins are parallel out to 4.65 Å, and opposed in all of the Ce–Ce pairs at 5.37 Å and in all at 6.11 Å. The spins form alternating (001) layers, 4.2 to 5.2 Å apart.", "This is the lowest state found from seven collinear starts. The list's distances and energies, per Ce, are from rougher runs with fewer k-points, on the structure to which parallel spins first relaxed. With the two compared states relaxed and with the full k-points, this state lies 0.4 meV per Ce below parallel spins. The order that is lowest in the list ends 0.9 meV per Ce above this one. The list leaves out further states, from +2.9 up.", "Parallel spins gain 186 meV per Ce by a distortion that changes the crystal's symmetry, to which an opposed order led, and the comparison allows for that. Much of that gain may come from another filling of the f orbitals, and not from the atoms' moves.", "The list is from before parallel spins gained 186 meV per Ce, so its differences hold much of that gain, and aren't couplings of the spins.", "Spin–orbit coupling takes the ground state's density of states at the Fermi level from 0.24 to 0.30 per eV per atom."]}}